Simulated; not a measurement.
{"property": "how strain changes a point defect's energies", "host": "rutile SnO2", "formula": "SnO2", "defect": "Cr on a site of Sn", "symbol": "Cr_Sn", "method": "Plane-wave PAW DFT, in a supercell of 120 sites with one k-point away from Γ, Gaussian smearing of 0.01 eV and no symmetry, at 0 K and without vibrations, dispersion or spin–orbit coupling. Each charge starts from its own lowest site, structure and spin, which a search of many sites, rebonded shapes and random moves had found in r²SCAN and HSE06, without strain. HSE06 relaxed the atoms to 0.005 eV/Å without strain, and to 0.01 at each strain of the series. DD-r²SCAN and r²SCAN each moved the atoms again, without strain. Each method has its own lattice and elastic constants, and its cutoff's middle is 510 eV in HSE06, 570 eV in DD-r²SCAN and 570 eV in r²SCAN. DD-r²SCAN is a dielectric-dependent global hybrid on r²SCAN, whose 24.3% of exact exchange is the inverse of r²SCAN's optical permittivity. G₀W₀ gives only the slope of the host's gap, on r²SCAN's orbitals and lattice and among 4×4×4 k-points, and warned that its gap or screening isn't converged. Each relaxed cell was searched for lower electronic states, with an open shell's net spin held. A strained one starts from the unstrained structure and magnetic order, so another form may come lower under strain. Dipoles come from the stress less the perfect supercell's, averaged over the defect's own symmetry. Charged formation energies have Kumagai and Oba's correction, with r²SCAN's static permittivity and its slope in the strain. Their dipoles take the band edge's own slope, in place of the program's estimated offset.", "known_error": "Against measurements, and as a share of their mean size, HSE06 missed the volumes of 12 dopants in Si, Ge, GaAs and diamond by 20% on average, the pressure shifts of 16 levels in Si, Ge, GaAs and InP by 19%, and the traceless dipoles of 6 defects in Si and diamond by 26%, with every clear sign right. Most of those levels' shifts are largely the band's own. No other host was checked, and so no oxide or nitride.", "definitions": "Strain and stress are positive in tension. The conventional cell's a lies along x and its b in the plane of x and y, and tensors are listed as xx, yy, zz, yz, xz and xy. The elastic dipole is minus the formation energy's slope in the strain, with the atoms' chemical potentials fixed. The relaxation volume is that energy's slope in the pressure, where 1 Å³ is 6.24 meV/GPa. It's the crystal's change of volume at a fixed number of sites. An atom's listed neighbours are only its nearest, and may leave out bonds that are over about a tenth longer. A charged defect's values depend on where its electrons go, and have the Fermi level tied to the valence band's top unless they name the conduction band. Where a strain splits either edge, dipoles and slopes take its mean, while the series takes the highest valence state and the lowest conduction one. Under biaxial strain the crystal is a film on the named plane with a free face, and under uniaxial stress a bar along the named direction with free sides, both by linear elasticity. The values hold only for the printed form and its copies under the host's symmetry. Any form on an unlike site or along an unlike bond wasn't strained, though it can lie close in energy and have slopes of the other sign.", "notes": ["At the charge +1: Another spin lay close in the search, so the spin is uncertain.", "By the search it can also take the charge +2, at which it wasn't strained.", "All the methods share a supercell and k-point that needn't have the host's symmetry. Where an unpaired electron has nearly equal orbitals to choose from, that can pick one or turn the dipole."], "host_crystal": {"space_group": "P4_2/mnm", "a_b_c_Å": {"HSE06": [4.755, 4.755, 3.188], "DD-r²SCAN": [4.721, 4.721, 3.172], "r²SCAN": [4.76, 4.76, 3.201]}, "volume_per_atom_Å3": {"HSE06": 12.01, "DD-r²SCAN": 11.78, "r²SCAN": 12.08}, "bulk_modulus_GPa": {"HSE06": 206, "DD-r²SCAN": 227, "r²SCAN": 203}, "elastic_constants_in_HSE06_GPa": {"C11": 259, "C12": 173, "C13": 155, "C33": 454, "C44": 101, "C66": 206}, "band_gap_eV": {"HSE06": 2.94, "DD-r²SCAN": 4.32, "r²SCAN": 1.78}, "gap_under_pressure_meV_per_GPa": {"HSE06": 55.0, "DD-r²SCAN": 53.7, "r²SCAN": 53.5, "G₀W₀": 69.0}, "dipole_to_add_per_unit_charge_for_the_conduction_band_in_HSE06_eV": [10.5, 10.5, 15.2, 0.0, 0.0, 0.0]}, "states": [{"charge": 1, "net_spin_μB": 1, "structure_in_HSE06": {"point_group_within_0.04_Å": "mm2", "in_words": "One Cr has 6 O at 1.81 to 1.99 Å, and lies on a site of Sn, which in the perfect crystal has 6 neighbours at a mean 2.06 Å. The largest moments, in μB, are 1.21 on Cr.", "nearest_atoms_Å": ["Cr 0.00 0.00 0.00", "O 1.28 1.28 0.00", "O 0.82 -0.92 -1.43", "O -0.92 0.82 1.43", "O 0.82 -0.92 1.43", "O -0.92 0.82 -1.43", "O -1.41 -1.40 0.00"]}, "Bader_charges_and_volumes_in_HSE06": "Cr +2.31 e and 6.5 Å³; the perfect host's O -1.32 e and 13.1 Å³; the perfect host's Sn +2.64 e and 9.8 Å³", "elastic_dipole_eV": {"HSE06": [-11.8, -11.8, -15.3, 0.0, 0.0, -1.8], "DD-r²SCAN": [-13.1, -13.1, -16.0, 0.0, 0.0, -2.3], "r²SCAN": [-11.5, -11.5, -14.1, 0.0, 0.0, -2.0]}, "relaxation_volume_Å3": {"HSE06": -9.7, "DD-r²SCAN": -9.6, "r²SCAN": -9.5}, "relaxation_volume_with_the_Fermi_level_at_the_conduction_band_Å3": {"HSE06": -0.9, "DD-r²SCAN": -1.0, "r²SCAN": -0.9}, "slopes_of_the_formation_energy": {"meV_per_%_of_biaxial_strain": {"(0 0 1)": {"HSE06": 132, "DD-r²SCAN": 152, "r²SCAN": 133}}, "meV_per_%_of_strain_under_uniaxial_stress": {"[1 0 0]": {"HSE06": 27, "DD-r²SCAN": 30, "r²SCAN": 27}}}}, {"charge": 0, "net_spin_μB": 2, "structure_in_HSE06": {"point_group_within_0.04_Å": "mmm", "in_words": "One Cr has 6 O at 1.93 to 1.95 Å, and lies on a site of Sn, which in the perfect crystal has 6 neighbours at a mean 2.06 Å. The largest moments, in μB, are 1.96 on Cr.", "nearest_atoms_Å": ["Cr 0.00 0.00 0.00", "O -1.36 -1.36 0.00", "O 1.36 1.36 0.00", "O -0.89 0.89 1.49", "O 0.89 -0.89 -1.49", "O 0.89 -0.89 1.49", "O -0.89 0.89 -1.49"]}, "Bader_charges_and_volumes_in_HSE06": "Cr +2.20 e and 7.0 Å³", "elastic_dipole_eV": {"HSE06": [-10.4, -10.4, -12.8, 0.0, 0.0, -1.1], "DD-r²SCAN": [-10.9, -10.9, -13.2, 0.0, 0.0, -1.1], "r²SCAN": [-9.8, -9.8, -11.9, 0.0, 0.0, -0.9]}, "relaxation_volume_Å3": {"HSE06": -8.4, "DD-r²SCAN": -8.0, "r²SCAN": -8.0}, "slopes_of_the_formation_energy": {"meV_per_%_of_biaxial_strain": {"(0 0 1)": {"HSE06": 121, "DD-r²SCAN": 127, "r²SCAN": 113}}, "meV_per_%_of_strain_under_uniaxial_stress": {"[1 0 0]": {"HSE06": 25, "DD-r²SCAN": 25, "r²SCAN": 23}}}}, {"charge": -1, "net_spin_μB": 3, "structure_in_HSE06": {"point_group_within_0.04_Å": "mmm", "in_words": "One Cr has 6 O at 2.01 to 2.02 Å, and lies on a site of Sn, which in the perfect crystal has 6 neighbours at a mean 2.06 Å. The largest moments, in μB, are 2.80 on Cr.", "nearest_atoms_Å": ["Cr 0.00 0.00 0.00", "O -1.43 -1.43 0.00", "O -0.90 0.91 1.55", "O 0.90 -0.91 -1.55", "O 0.90 -0.91 1.55", "O 1.43 1.43 0.00", "O -0.90 0.91 -1.55"]}, "Bader_charges_and_volumes_in_HSE06": "Cr +1.97 e and 8.0 Å³", "elastic_dipole_eV": {"HSE06": [-4.6, -4.6, -7.1, 0.0, 0.0, 1.0], "DD-r²SCAN": [-4.5, -4.5, -7.2, 0.0, 0.0, 0.9], "r²SCAN": [-4.6, -4.6, -7.1, 0.0, 0.0, 0.9]}, "relaxation_volume_Å3": {"HSE06": -3.9, "DD-r²SCAN": -3.5, "r²SCAN": -4.0}, "relaxation_volume_with_the_Fermi_level_at_the_conduction_band_Å3": {"HSE06": -12.7, "DD-r²SCAN": -12.1, "r²SCAN": -12.5}, "slopes_of_the_formation_energy": {"meV_per_%_of_biaxial_strain": {"(0 0 1)": {"HSE06": 44, "DD-r²SCAN": 40, "r²SCAN": 42}}, "meV_per_%_of_strain_under_uniaxial_stress": {"[1 0 0]": {"HSE06": 9, "DD-r²SCAN": 8, "r²SCAN": 8}}}}], "levels": [{"transition": "(+1/0)", "above_the_valence_band_eV": {"HSE06": 0.43, "DD-r²SCAN": 0.63, "r²SCAN": 0.22}, "growth_of_its_distance_from_the_valence_band_meV_per_GPa": {"HSE06": 8, "DD-r²SCAN": 10, "r²SCAN": 9}, "growth_of_its_distance_from_the_conduction_band_meV_per_GPa": {"HSE06": 47, "DD-r²SCAN": 44, "r²SCAN": 44}}, {"transition": "(0/-1)", "above_the_valence_band_eV": {"HSE06": 1.69, "DD-r²SCAN": 1.98, "r²SCAN": 1.28}, "growth_of_its_distance_from_the_valence_band_meV_per_GPa": {"HSE06": 28, "DD-r²SCAN": 28, "r²SCAN": 25}, "growth_of_its_distance_from_the_conduction_band_meV_per_GPa": {"HSE06": 27, "DD-r²SCAN": 26, "r²SCAN": 28}}], "agreement_of_the_methods": "Each of the defect's volumes and slopes has 3 methods. Of the 15 that aren't close to zero, they agree on every sign, and their range is a median 11% of the largest size. They agree on the order of the charges' volumes.", "series_in_HSE06": {"hydrostatic_pressure": {"volume_change_%": [-1.5, 0.0, 1.5], "pressure_GPa": [3.22, 0.0, -2.96], "band_gap_eV": [3.117, 2.944, 2.778], "charge_+1": {"change_in_formation_energy_meV": [-195, 0, 174], "the_same_at_the_conduction_band_meV": [-22, 0, 8], "mean_distance_from_Cr_to_its_6_nearest_O_Å": [1.88, 1.889, 1.901]}, "charge_0": {"change_in_formation_energy_meV": [-167, 0, 158], "mean_distance_from_Cr_to_its_6_nearest_O_Å": [1.933, 1.942, 1.952]}, "charge_-1": {"change_in_formation_energy_meV": [-78, 0, 72], "mean_distance_from_Cr_to_its_6_nearest_O_Å": [2.003, 2.015, 2.026]}, "(+1/0)_above_the_valence_band_eV": [0.456, 0.428, 0.412], "(0/-1)_above_the_valence_band_eV": [1.774, 1.685, 1.599]}, "biaxial_strain_on_(0 0 1)": {"strain_%": [-2.0, -1.0, 0.0, 1.0, 2.0], "stress_GPa": [-6.99, -3.38, 0.0, 3.14, 6.02], "volume_change_per_unit_strain": 1.32, "band_gap_eV": [3.184, 3.058, 2.944, 2.844, 2.76], "rise_of_the_valence_top_beyond_its_mean_slope_meV": [-8, -2, 0, -2, -9], "charge_+1": {"change_in_formation_energy_meV": [-326, -150, 0, 109, 173], "the_same_at_the_conduction_band_meV": [-86, -36, 0, 9, -11], "mean_distance_from_Cr_to_its_6_nearest_O_Å": [1.877, 1.882, 1.889, 1.9, 1.913]}, "charge_0": {"change_in_formation_energy_meV": [-266, -127, 0, 115, 216], "mean_distance_from_Cr_to_its_6_nearest_O_Å": [1.929, 1.936, 1.942, 1.948, 1.955]}, "charge_-1": {"change_in_formation_energy_meV": [-96, -46, 0, 41, 77], "mean_distance_from_Cr_to_its_6_nearest_O_Å": [1.997, 2.006, 2.015, 2.023, 2.031]}, "(+1/0)_above_the_valence_band_eV": [0.487, 0.45, 0.428, 0.433, 0.471], "(0/-1)_above_the_valence_band_eV": [1.855, 1.767, 1.685, 1.611, 1.546]}, "uniaxial_stress_along_[1 0 0]": {"strain_%": [-1.0, 0.0, 1.0], "stress_GPa": [-1.34, 0.0, 1.36], "volume_change_per_unit_strain": 0.27, "band_gap_eV": [2.968, 2.944, 2.923], "charge_+1": {"change_in_formation_energy_meV": [-30, 0, 25], "the_same_at_the_conduction_band_meV": [-6, 0, 4], "mean_distance_from_Cr_to_its_6_nearest_O_Å": [1.888, 1.889, 1.891]}, "charge_0": {"change_in_formation_energy_meV": [-25, 0, 26], "mean_distance_from_Cr_to_its_6_nearest_O_Å": [1.941, 1.942, 1.943]}, "charge_-1": {"change_in_formation_energy_meV": [-7, 0, 11], "mean_distance_from_Cr_to_its_6_nearest_O_Å": [2.013, 2.015, 2.017]}, "(+1/0)_above_the_valence_band_eV": [0.433, 0.428, 0.428], "(0/-1)_above_the_valence_band_eV": [1.703, 1.685, 1.671]}}, "run_times": ["HSE06 relaxation and search for lower states of the perfect supercell, in the DFT code (120 atoms): 27 s on one H200.", "HSE06 relaxation and search for lower states, in the DFT code, 3 runs (120 atoms): 31 to 35 s each on one H100.", "HSE06 relaxations and searches for lower states under strain of the perfect supercell, in the DFT code, 2 runs (120 atoms): 42 to 43 s each on one H200.", "HSE06 relaxations and searches for lower states under strain of the perfect supercell, in the DFT code (120 atoms): 67 s on one H100.", "HSE06 relaxations and searches for lower states under strain, in the DFT code, 3 runs (120 atoms): 139 to 204 s each on one H100.", "DD-r²SCAN relaxation and search for lower states of the perfect supercell, in the DFT code (120 atoms): 31 s on one H200.", "DD-r²SCAN relaxation and search for lower states, in the DFT code, 3 runs (120 atoms): 38 to 53 s each on one H100.", "r²SCAN relaxation and search for lower states of the perfect supercell, in the DFT code (120 atoms): 69 s on 8 vCPUs (AMD EPYC).", "r²SCAN relaxation and search for lower states, in the DFT code, 3 runs (120 atoms): 281 to 411 s each on 8 vCPUs (AMD EPYC 9755, Intel Xeon Platinum 8124M)."]}